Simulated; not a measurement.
{"formula": "BaMg4Zn9", "space_group": "I4/mcm", "property": "plasma frequency and Fermi velocity", "method": {"name": "r²SCAN", "program": "The DFT code and BoltzTraP2 26.3.1", "known_error": "In our tests on 28 metals, its plasma frequencies missed the measured ones by 13% in the median and were mostly too high, most of all in the magnets Fe and FeSn, at 1.7 and 2.6 times the measured."}, "notes": ["BoltzTraP2 interpolated the bands from 726 irreducible k-points. The sums over the Fermi surface are at 300 K, without spin–orbit coupling. The plasma frequency is Drude's, unscreened. All electrons are taken to have one mean free path λ, which isn't calculated. Correlations that make electrons heavier are left out."], "values": {"plasma_frequency_eV": 2.84, "rms_fermi_velocity_1e5_m_per_s": 5.32, "resistivity_times_mean_free_path_1e-16_ohm_m2": 35.3, "lowest_plasma_frequency_eV": 2.71, "highest_plasma_frequency_eV": 3.09, "resistivity_times_mean_free_path_along_best_axis_1e-16_ohm_m2": 31.3, "resistivity_times_mean_free_path_along_worst_axis_1e-16_ohm_m2": 37.8}, "structure": {"cell": {"a": 9.047, "c": 12.546}, "sites": [["Ba", "4a", 0, 0, 0.25], ["Mg", "16l", 0.188, 0.688, 0.126], ["Zn", "4d", 0, 0.5, 0], ["Zn", "16k", 0.0496, 0.2019, 0], ["Zn", "16l", 0.1062, 0.6062, 0.328]], "relaxed_in": "r²SCAN", "starting_structure": "a guess, made by putting other elements into another crystal's structure, and relaxing or resizing it with learned potentials"}, "ground_state": {"method": "r²SCAN", "program": "dft", "energy_above_hull_meV_per_atom": 0, "magnetic_order": "none"}, "notes_on_the_results": {"notes": ["The plasma frequency is 2.71 eV in the ab plane and 3.09 along c, with a root mean square of 2.84. On their own k-mesh, these sums have 0.20 states per eV and atom at the Fermi level.", "The resistivity times λ is 37.8 × 10⁻¹⁶ Ω m² in the ab plane and 31.3 along c, with a harmonic mean of 35.3."]}, "run_times": {"this_property": ["r²SCAN single point with band energies, 9 runs (28 atoms, 5×5×5 k-mesh): from 21 s (bands at 22 k-points) to 2.7 min (bands at 320 k-points) on 16 vCPUs, summing to 15 min.", "BoltzTraP2, band interpolation and Boltzmann transport, 5 runs (28 atoms, 9 bands): from 3 s (22 irreducible k-points) to 11 s (726 irreducible k-points) on 4 vCPUs (AMD EPYC), summing to 30 s.", "Together these used 3.9 vCPU-hours."]}}